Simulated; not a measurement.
{"material": "Pbam Bi₂Al₄O₉(010) on F-43m ScPdSb(110)", "family": "junctions of semiconductors and insulators", "design": {"substrate": "ScPdSb", "film": "Bi2Al4O9", "fit": 1}, "method": "One abrupt interface between two stoichiometric slabs in vacuum, at 0 K, with the film strained to the substrate. Indices are on the axes of each space group's standard setting. Each crystal was relaxed beforehand in r²SCAN+rVV10 in VASP. The learned potential PET-MAD ranked its faces and endings, and with D3 chose the arrangement, and but for magnetic metals and some other magnets set the film's thinning and inner displacements and each slab's far face, which DFT holds as they are. r²SCAN+rVV10 in our DFT code (PAW, 480 eV, dipole correction) relaxed up to 6 Å on each side of the interface, and the same atoms of each slab alone, for up to three pairs of endings. The values are those of the pair with the highest work of separation less the cost of its two cuts, which is the potential's less what the bare slabs gain in DFT. Band edges are those of the unstrained bulk crystals in HSE06, plus any spin–orbit shift from r²SCAN in VASP, lined up by the atoms' potentials in each slab's middle, and followed to the interface along any field there.", "check_against_measurements": {"summary": "The valence offsets were compared with published measurements on 103 pairs, whatever face was measured, and the conduction offsets on 40, many of them derived from measured gaps. They were 0.91 and 0.93 eV off (root mean square). Half of the valence offsets were within 0.38 eV, but 19 missed by over 1 eV, and the worst by 3.9 eV. Sorted afterwards, those with a face that is said to be made neutral by a partly filled plane, or with a warning of a field, did no better than predicting no change, and those with a gap of over 6 eV were about 1.2 eV off. The work and the dipole are unchecked. About a fifth of the library was added after this comparison: most of its magnets, ordered alloys and semimetals, every crystal of over 24 atoms, and those with Pr, Nd or a noble gas.", "properties": {"valence offset": {"bar": "missed, with a mean error in a change of 0.92 eV, against a bar of 0.35 and 1.76 for predicting no change", "least_change_taken_as_resolved": "0.95 eV"}, "conduction offset": {"bar": "missed, with a mean error in a change of 0.70 eV, against a bar of 0.35 and 1.42 for predicting no change", "least_change_taken_as_resolved": "0.95 eV"}}}, "known_limit": "Our DFT code often warns that a k-mesh, which is shifted off Γ, lacks the crystal's symmetry. For 107 bulk crystals with that warning, the HSE06 gaps were within 0.1 eV of VASP's. Its effect on the slabs is untested.", "warnings": ["Only those faces of Bi₂Al₄O₉ that have small cells were tried, so it may have one of lower energy.", "Nothing tests how far the two crystals would react in time, or whether this interface could be grown. Other faces, endings or oxygen contents can give very different values."], "caution": "Some of these results are doubtful; see the notes after them.", "substrate": {"formula": "ScPdSb", "space_group": "F-43m", "lattice_lengths_A": [6.328, 6.328, 6.328], "face": "(110)", "cells_in_the_ending": 1, "outer_planes_before_relaxing": "ScPdSb, ScPdSb at 2.2 Å", "on_the_relaxed_bare_face": "each element's outermost atom lies at a depth of 0.0 Å for Sb, 0.3 Å for Sc and 0.3 Å for Pd", "hse06_gap_eV": 0.4, "r2scan_rvv10_gap_without_spin_orbit_coupling_eV": 0.33, "spin_orbit_coupling_included": true, "bare_ionisation_energy_eV": 3.98, "bare_electron_affinity_eV": 3.58}, "film": {"formula": "Bi2Al4O9", "space_group": "Pbam", "lattice_lengths_A": [7.695, 8.102, 5.677], "face": "(010)", "cells_in_the_ending": 1, "outer_planes_before_relaxing": "Bi, O₂ at 0.3 Å, Al at 1.4 Å, O₂ at 2.1 Å", "on_the_relaxed_bare_face": "each element's outermost atom lies at a depth of 0.0 Å for Bi, 0.2 Å for O and 1.6 Å for Al", "note": "The lattice lengths are the unstrained crystal's, and the bare levels the strained film's.", "hse06_gap_eV": 3.86, "r2scan_rvv10_gap_without_spin_orbit_coupling_eV": 3.17, "spin_orbit_coupling_included": true, "bare_ionisation_energy_eV": 6.43, "bare_electron_affinity_eV": 2.57}, "fit": "2 cells of Bi₂Al₄O₉(010) on 3 of ScPdSb(110), with [100] along [1-1-2], in 84.9 Å² and 240 atoms; the film is strained by +0.7% and −3.5% in the plane and +0.9% along its normal", "values": {"valence_offset_eV": -2.54, "conduction_offset_eV": 0.92, "work_of_separation_J_per_m2": 0.72, "shortest_distance_across_A": 1.87, "interface_dipole_eV": -0.09, "alignment": "straddling (type I), with the lower conduction edge in ScPdSb and the higher valence edge in ScPdSb"}, "standard_errors": {}, "definitions": {"valence_offset_eV": "The film's valence edge less the substrate's.", "conduction_offset_eV": "The film's conduction edge less the substrate's.", "work_of_separation_J_per_m2": "The energy to part the interface into two relaxed slabs, with the film still strained.", "shortest_distance_across_A": "The shortest distance between an atom of the substrate and one of the film.", "interface_dipole_eV": "How far joining raises the film's levels against the substrate's, from where a common vacuum level puts them."}, "search": ["the learned potential PET-MAD, with D3's dispersion, relaxed 32 placings, and has a work of separation of 0.78 J/m² for this one", "ScPdSb ends, before relaxing and in one cell of its face, in ScPdSb, ScPdSb at 2.2 Å", "Bi₂Al₄O₉ ends, before relaxing and in one cell of its face, in Bi, O₂ at 0.3 Å, Al at 1.4 Å, O₂ at 2.1 Å"], "other_endings": [], "bonding": "shortest distance across 1.87 Å (O–Sc, the film's atom first); contacts within 1.17 times their covalent radii and 0.7 Å of both atoms' shortest: O–Sc 2.4 per nm² at 1.87–1.89 Å, Bi–Pd 2.4 per nm² at 2.64–2.99 Å, Bi–Sb 3.5 per nm² at 2.98–3.29 Å", "structure": {"cell_A": [[4.475, 6.328, 0.0], [-8.949, 6.328, 0.0], [0.0, 0.0, 57.6]], "symbols": "Sc Pd Sb Sc Pd Sb Sc Pd Sb Sc Pd Sb Sc Pd Sb Sc Pd Sb Sc Pd Sb Sc Pd Sb Sc Pd Sb Sc Pd Sb Sc Pd Sb Sc Pd Sb Sc Pd Sb Sc Pd Sb Sc Pd Sb Sc Pd Sb Sc Pd Sb Sc Pd Sb Sc Pd Sb Sc Pd Sb Sc Pd Sb Sc Pd Sb Sc Pd Sb Sc Pd Sb Sc Pd Sb Sc Pd Sb Sc Pd Sb Sc Pd Sb Sc Pd Sb Sc Pd Sb Bi O O Al O O Al Al O O O Al Bi O O O O Bi Al O O Al Al O O O Al Bi O O O O Bi Al O O Al Al O O O Al Bi O O O O Bi Al O O Al Al O O O Al Bi O O O O Bi Al O O Al Al O O O Al O O Bi Bi O O Al O O Al Al O O O Al Bi O O O O Bi Al O O Al Al O O O Al Bi O O O O Bi Al O O Al Al O O O Al Bi O O O O Bi Al O O Al Al O O O Al Bi O O O O Bi Al O O Al Al O O O Al O O Bi", "substrate_atoms": 90, "positions_from_the_learned_potential_A": [[-2.23, 9.43, 7.15], [-4.47, 7.83, 7.13], [-2.23, 6.23, 6.86], [-4.47, 6.32, 9.22], [-2.24, 11.07, 9.29], [-4.47, 9.5, 9.25], [-2.24, 9.49, 11.49], [-4.47, 7.91, 11.49], [-2.24, 6.33, 11.49], [-4.47, 6.33, 13.73], [-2.24, 11.07, 13.73], [-4.47, 9.49, 13.73], [-2.24, 9.49, 15.97], [-4.47, 7.91, 15.97], [-2.24, 6.33, 15.97], [-4.47, 6.33, 18.2], [-6.71, 4.75, 18.2], [-4.47, 9.49, 18.2], [-2.24, 9.49, 20.44], [-4.47, 7.91, 20.44], [-2.24, 6.33, 20.44], [-4.46, 6.33, 22.7], [-6.7, 4.74, 22.68], [-4.47, 9.49, 22.66], [-2.22, 9.51, 24.91], [-4.46, 7.9, 24.9], [-2.25, 6.34, 24.99], [-4.49, 6.44, 27.6], [-6.66, 4.73, 27.11], [-4.48, 9.61, 26.99], [-6.71, 9.43, 7.15], [0.01, 1.5, 7.13], [-6.7, 6.23, 6.86], [-4.47, 12.65, 9.22], [2.24, 4.74, 9.29], [0.0, 3.17, 9.25], [2.24, 3.16, 11.49], [-0.0, 1.58, 11.49], [-6.71, 6.33, 11.49], [-8.95, 6.33, 13.73], [2.24, 4.75, 13.73], [0.0, 3.16, 13.73], [2.24, 3.16, 15.97], [0.0, 1.58, 15.97], [-6.71, 6.33, 15.97], [0.0, 0.0, 18.2], [2.24, 4.75, 18.2], [0.0, 3.16, 18.2], [-6.71, 9.49, 20.44], [0.0, 1.58, 20.44], [-6.71, 6.33, 20.44], [-4.47, 12.62, 22.62], [2.23, 4.75, 22.66], [-0.02, 3.18, 22.62], [-6.73, 9.46, 24.82], [0.01, 1.52, 24.75], [-6.66, 6.34, 24.93], [-8.9, 6.37, 26.97], [2.19, 4.79, 26.96], [-0.07, 3.01, 27.02], [-2.23, 3.11, 7.15], [0.01, 7.83, 7.13], [2.25, 6.23, 6.86], [0.0, 6.32, 9.22], [-2.24, 4.74, 9.29], [-4.47, 3.17, 9.25], [-2.24, 3.16, 11.49], [0.0, 7.91, 11.49], [2.24, 6.33, 11.49], [0.0, 6.33, 13.73], [-2.24, 4.75, 13.73], [-4.47, 3.16, 13.73], [-2.24, 3.16, 15.97], [0.0, 7.91, 15.97], [2.24, 6.33, 15.97], [-0.0, 6.33, 18.2], [-2.24, 4.75, 18.2], [-4.47, 3.16, 18.2], [-2.24, 3.16, 20.44], [0.0, 7.91, 20.44], [2.24, 6.33, 20.44], [-0.02, 6.34, 22.7], [-2.25, 4.77, 22.7], [0.01, 9.49, 22.68], [-2.25, 3.18, 24.92], [-0.03, 7.92, 24.94], [2.2, 6.37, 24.87], [-0.12, 6.29, 27.34], [-2.25, 4.72, 27.14], [-4.39, 3.18, 27.19], [-0.11, 0.93, 50.74], [-1.04, 2.69, 50.53], [-3.02, 4.53, 49.5], [-2.01, 3.15, 49.17], [1.39, 8.06, 48.86], [3.52, 6.35, 48.99], [-0.22, 8.09, 47.99], [1.97, 6.53, 48.0], [-1.13, 3.58, 47.71], [2.48, 4.82, 47.51], [0.18, 6.31, 47.65], [-0.62, 4.98, 46.81], [0.21, 1.71, 46.78], [2.6, 7.32, 46.45], [0.35, 8.89, 46.45], [-1.85, 5.71, 45.75], [0.44, 4.17, 45.66], [2.5, 4.67, 45.37], [1.6, 8.29, 45.34], [-1.91, 3.28, 44.72], [0.31, 1.67, 44.59], [-0.2, 3.4, 44.03], [-2.37, 4.93, 44.03], [0.96, 7.33, 44.03], [1.6, 3.49, 43.47], [-0.66, 5.04, 43.33], [0.28, 6.38, 42.73], [-0.55, 0.46, 42.68], [-0.72, 2.57, 42.35], [-2.98, 4.17, 42.34], [-0.74, 7.33, 41.63], [1.51, 5.74, 41.63], [1.69, 3.62, 41.3], [-1.96, 3.22, 41.25], [1.57, 8.2, 40.65], [3.83, 6.66, 40.51], [-0.13, 8.09, 39.94], [2.04, 6.56, 39.95], [-1.29, 4.16, 39.94], [2.54, 4.83, 39.38], [0.33, 6.45, 39.24], [-0.62, 5.11, 38.64], [0.21, 1.54, 38.59], [2.64, 7.32, 38.26], [0.39, 8.91, 38.26], [-1.85, 5.75, 37.54], [0.4, 4.16, 37.55], [2.44, 4.7, 37.21], [1.62, 8.27, 37.16], [-1.91, 3.29, 36.56], [0.31, 1.67, 36.42], [-0.2, 3.4, 35.86], [-2.37, 4.93, 35.86], [0.96, 7.33, 35.86], [1.59, 3.47, 35.26], [-0.66, 5.05, 35.18], [0.27, 6.37, 34.56], [-0.54, 0.56, 34.42], [-0.67, 2.7, 34.02], [-2.99, 4.15, 34.22], [-0.71, 7.33, 33.45], [1.49, 5.71, 33.42], [1.65, 3.52, 33.12], [-1.98, 3.41, 32.97], [-2.78, 2.0, 32.26], [3.88, 6.65, 32.3], [-0.12, 8.12, 31.93], [2.09, 6.56, 31.88], [-1.72, 4.84, 31.96], [2.76, 5.03, 31.02], [0.48, 6.63, 31.0], [-0.69, 5.32, 30.62], [-1.11, 5.85, 28.94], [0.21, 3.82, 30.58], [1.86, 3.96, 29.41], [-4.58, 4.09, 50.74], [-5.52, 5.85, 50.53], [-7.5, 7.69, 49.5], [-6.48, 6.32, 49.17], [-3.08, 11.23, 48.86], [-0.96, 9.51, 48.99], [-4.7, 11.25, 47.99], [-2.5, 9.69, 48.0], [-5.61, 6.74, 47.71], [-2.0, 7.98, 47.51], [-4.29, 9.47, 47.65], [-5.1, 8.14, 46.81], [-4.26, 4.87, 46.78], [-1.87, 10.48, 46.45], [-4.12, 12.06, 46.45], [-6.32, 8.87, 45.75], [-4.04, 7.33, 45.66], [-1.98, 7.83, 45.37], [-2.87, 11.46, 45.34], [-6.38, 6.44, 44.72], [-4.17, 4.83, 44.59], [-4.68, 6.56, 44.03], [-6.84, 8.09, 44.03], [-3.52, 10.49, 44.03], [-2.88, 6.66, 43.47], [-5.14, 8.2, 43.33], [-4.19, 9.55, 42.73], [-5.02, 3.62, 42.68], [-5.2, 5.74, 42.35], [-7.45, 7.33, 42.34], [-5.21, 10.5, 41.63], [-2.96, 8.9, 41.63], [-2.78, 6.79, 41.3], [-6.43, 6.38, 41.25], [-2.9, 11.37, 40.65], [-0.64, 9.82, 40.51], [-4.61, 11.26, 39.94], [-2.44, 9.72, 39.95], [-5.77, 7.33, 39.94], [-1.93, 8.0, 39.38], [-4.14, 9.61, 39.24], [-5.09, 8.27, 38.64], [-4.26, 4.7, 38.59], [-1.83, 10.49, 38.26], [-4.08, 12.08, 38.26], [-6.33, 8.91, 37.54], [-4.07, 7.32, 37.55], [-2.03, 7.86, 37.21], [-2.85, 11.44, 37.16], [-6.38, 6.45, 36.56], [-4.17, 4.83, 36.42], [-4.68, 6.56, 35.86], [-6.84, 8.09, 35.86], [-3.52, 10.49, 35.86], [-2.89, 6.64, 35.28], [-5.14, 8.2, 35.16], [-4.18, 9.53, 34.58], [-5.02, 3.57, 34.56], [-5.24, 5.67, 34.24], [-7.42, 7.33, 34.11], [-5.17, 10.47, 33.44], [-2.92, 8.94, 33.5], [-2.91, 6.66, 33.1], [-6.34, 6.36, 33.05], [-2.81, 11.45, 32.2], [-0.6, 9.84, 32.38], [-4.58, 11.22, 31.88], [-2.39, 9.67, 31.95], [-5.25, 7.33, 32.12], [-1.76, 8.18, 31.04], [-4.01, 9.63, 30.97], [-4.96, 8.1, 30.61], [-6.5, 8.44, 29.9], [-4.18, 7.03, 29.39], [-2.2, 8.5, 28.86]], "relaxed_positions_A": [[-2.23, 9.43, 7.15], [-4.47, 7.83, 7.13], [-2.23, 6.23, 6.86], [-4.47, 6.32, 9.22], [-2.24, 11.07, 9.29], [-4.47, 9.5, 9.25], [-2.24, 9.49, 11.49], [-4.47, 7.91, 11.49], [-2.24, 6.33, 11.49], [-4.47, 6.33, 13.73], [-2.24, 11.07, 13.73], [-4.47, 9.49, 13.73], [-2.24, 9.49, 15.97], [-4.47, 7.91, 15.97], [-2.24, 6.33, 15.97], [-4.47, 6.33, 18.2], [-6.71, 4.75, 18.2], [-4.47, 9.49, 18.2], [-2.24, 9.49, 20.44], [-4.47, 7.91, 20.44], [-2.24, 6.33, 20.44], [-4.46, 6.32, 22.7], [-6.69, 4.75, 22.68], [-4.47, 9.49, 22.66], [-2.21, 9.51, 24.92], [-4.44, 7.91, 24.85], [-2.24, 6.34, 25.0], [-4.33, 6.54, 27.71], [-6.65, 4.76, 27.09], [-4.45, 9.59, 26.99], [-6.71, 9.43, 7.15], [0.01, 1.5, 7.13], [-6.7, 6.23, 6.86], [-4.47, 12.65, 9.22], [2.24, 4.74, 9.29], [0.0, 3.17, 9.25], [2.24, 3.16, 11.49], [0.0, 1.58, 11.49], [-6.71, 6.33, 11.49], [-8.95, 6.33, 13.73], [2.24, 4.75, 13.73], [0.0, 3.16, 13.73], [2.24, 3.16, 15.97], [0.0, 1.58, 15.97], [-6.71, 6.33, 15.97], [0.0, 0.0, 18.2], [2.24, 4.75, 18.2], [0.0, 3.16, 18.2], [-6.71, 9.49, 20.44], [0.0, 1.58, 20.44], [-6.71, 6.33, 20.44], [-4.47, 12.62, 22.64], [2.23, 4.75, 22.67], [-0.01, 3.17, 22.64], [-6.74, 9.47, 24.86], [0.01, 1.49, 24.77], [-6.64, 6.36, 24.96], [-8.95, 6.39, 27.02], [2.2, 4.78, 27.01], [-0.03, 3.01, 27.03], [-2.23, 3.11, 7.15], [0.01, 7.83, 7.13], [2.25, 6.23, 6.86], [0.0, 6.32, 9.22], [-2.24, 4.74, 9.29], [-4.47, 3.17, 9.25], [-2.24, 3.16, 11.49], [0.0, 7.91, 11.49], [2.24, 6.33, 11.49], [0.0, 6.33, 13.73], [-2.24, 4.75, 13.73], [-4.47, 3.16, 13.73], [-2.24, 3.16, 15.97], [0.0, 7.91, 15.97], [2.24, 6.33, 15.97], [0.0, 6.33, 18.2], [-2.24, 4.75, 18.2], [-4.47, 3.16, 18.2], [-2.24, 3.16, 20.44], [0.0, 7.91, 20.44], [2.24, 6.33, 20.44], [-0.02, 6.33, 22.7], [-2.23, 4.77, 22.7], [0.01, 9.49, 22.67], [-2.23, 3.18, 24.94], [-0.01, 7.92, 24.9], [2.2, 6.36, 24.91], [-0.19, 6.36, 27.47], [-2.2, 4.7, 27.13], [-4.39, 3.22, 27.14], [-0.09, 0.9, 50.87], [-1.03, 2.66, 50.66], [-3.0, 4.5, 49.64], [-1.99, 3.12, 49.3], [1.41, 8.03, 48.99], [3.54, 6.32, 49.12], [-0.2, 8.06, 48.13], [1.99, 6.5, 48.13], [-1.11, 3.55, 47.84], [2.5, 4.79, 47.64], [0.2, 6.28, 47.78], [-0.6, 4.95, 46.94], [0.23, 1.68, 46.92], [2.62, 7.29, 46.58], [0.37, 8.86, 46.58], [-1.83, 5.68, 45.88], [0.46, 4.14, 45.79], [2.52, 4.64, 45.51], [1.62, 8.26, 45.47], [-1.89, 3.25, 44.85], [0.33, 1.64, 44.73], [-0.18, 3.37, 44.16], [-2.35, 4.9, 44.16], [0.97, 7.3, 44.16], [1.62, 3.46, 43.6], [-0.65, 5.01, 43.46], [0.3, 6.36, 42.86], [-0.53, 0.43, 42.81], [-0.71, 2.55, 42.48], [-2.96, 4.14, 42.48], [-0.72, 7.3, 41.77], [1.53, 5.71, 41.76], [1.71, 3.6, 41.43], [-1.94, 3.19, 41.38], [1.59, 8.18, 40.78], [3.85, 6.63, 40.64], [-0.11, 8.06, 40.08], [2.05, 6.53, 40.08], [-1.27, 4.14, 40.08], [2.56, 4.8, 39.51], [0.35, 6.42, 39.37], [-0.6, 5.08, 38.77], [0.23, 1.51, 38.72], [2.66, 7.3, 38.39], [0.41, 8.89, 38.39], [-1.83, 5.72, 37.68], [0.42, 4.13, 37.68], [2.46, 4.67, 37.35], [1.64, 8.24, 37.3], [-1.89, 3.26, 36.69], [0.33, 1.64, 36.55], [-0.18, 3.37, 35.99], [-2.35, 4.9, 35.99], [0.97, 7.3, 35.99], [1.61, 3.45, 35.39], [-0.64, 5.02, 35.32], [0.3, 6.34, 34.7], [-0.52, 0.53, 34.54], [-0.66, 2.67, 34.16], [-2.97, 4.11, 34.36], [-0.69, 7.3, 33.6], [1.51, 5.68, 33.56], [1.69, 3.49, 33.23], [-1.97, 3.38, 33.11], [-2.77, 1.97, 32.41], [3.9, 6.64, 32.42], [-0.12, 8.08, 32.05], [2.1, 6.54, 32.02], [-1.69, 4.81, 32.1], [2.78, 5.01, 31.17], [0.5, 6.6, 31.14], [-0.66, 5.28, 30.76], [-0.99, 5.72, 29.06], [0.28, 3.79, 30.75], [1.87, 4.02, 29.52], [-4.56, 4.06, 50.87], [-5.5, 5.82, 50.66], [-7.48, 7.67, 49.64], [-6.47, 6.29, 49.3], [-3.06, 11.2, 48.99], [-0.94, 9.48, 49.12], [-4.68, 11.23, 48.13], [-2.48, 9.66, 48.13], [-5.59, 6.71, 47.84], [-1.98, 7.95, 47.64], [-4.27, 9.45, 47.78], [-5.08, 8.12, 46.94], [-4.25, 4.84, 46.92], [-1.86, 10.46, 46.58], [-4.11, 12.03, 46.58], [-6.3, 8.84, 45.88], [-4.02, 7.3, 45.79], [-1.96, 7.81, 45.51], [-2.86, 11.43, 45.47], [-6.36, 6.41, 44.85], [-4.15, 4.8, 44.73], [-4.66, 6.53, 44.16], [-6.82, 8.06, 44.16], [-3.5, 10.46, 44.16], [-2.86, 6.63, 43.6], [-5.12, 8.18, 43.46], [-4.17, 9.52, 42.86], [-5.0, 3.6, 42.81], [-5.18, 5.71, 42.48], [-7.43, 7.3, 42.48], [-5.19, 10.47, 41.77], [-2.94, 8.87, 41.76], [-2.76, 6.76, 41.43], [-6.41, 6.35, 41.38], [-2.88, 11.34, 40.78], [-0.62, 9.79, 40.64], [-4.59, 11.23, 40.08], [-2.42, 9.7, 40.08], [-5.75, 7.3, 40.08], [-1.91, 7.97, 39.51], [-4.12, 9.59, 39.37], [-5.08, 8.24, 38.77], [-4.24, 4.67, 38.72], [-1.82, 10.46, 38.39], [-4.07, 12.05, 38.39], [-6.31, 8.89, 37.68], [-4.06, 7.29, 37.68], [-2.01, 7.84, 37.35], [-2.84, 11.41, 37.3], [-6.36, 6.42, 36.69], [-4.15, 4.8, 36.55], [-4.66, 6.53, 35.99], [-6.82, 8.06, 35.99], [-3.5, 10.46, 35.99], [-2.87, 6.62, 35.41], [-5.12, 8.18, 35.3], [-4.16, 9.5, 34.71], [-5.01, 3.56, 34.66], [-5.23, 5.65, 34.36], [-7.4, 7.3, 34.25], [-5.15, 10.46, 33.58], [-2.9, 8.93, 33.64], [-2.86, 6.67, 33.2], [-6.32, 6.35, 33.18], [-2.78, 11.42, 32.33], [-0.58, 9.82, 32.48], [-4.56, 11.2, 32.01], [-2.37, 9.63, 32.06], [-5.28, 7.35, 32.24], [-1.79, 8.07, 31.23], [-4.01, 9.62, 31.13], [-4.95, 8.1, 30.72], [-6.46, 8.51, 29.98], [-4.21, 7.01, 29.51], [-2.15, 8.73, 28.92]], "largest_force_eV_per_A": 0.088}, "notes_on_the_results": {"warnings": ["The joined cell has next to no gap in r²SCAN, so the offsets depend on how the states there are filled.", "The joined cell has rearranged, moving an atom of O in Bi₂Al₄O₉ by 1.3 Å, and another search could end elsewhere."]}, "run_times": ["structure search with the learned potential PET-MAD and D3 (240 atoms): 729 s on 16 vCPUs (AMD EPYC).", "r²SCAN+rVV10 potentials and edges of a bulk crystal in our DFT code, 2 runs (3 to 30 atoms): 7 to 10 s each on 16 vCPUs (AMD EPYC, Intel Xeon).", "HSE06 band edges of a bulk crystal in our DFT code (3 atoms): 9 s on 16 vCPUs (AMD EPYC).", "HSE06 band edges of a bulk crystal in our DFT code (30 atoms): 16 s on 60 vCPUs (AMD EPYC).", "r²SCAN+rVV10 relaxation of a slab in our DFT code, 3 runs (90 to 240 atoms): 118 to 2,065 s each on 16 vCPUs (AMD EPYC).", "r²SCAN+rVV10 single point of a slab in our DFT code, 3 runs (90 to 240 atoms): 79 to 760 s each on 16 vCPUs (AMD EPYC, Intel Xeon)."]}